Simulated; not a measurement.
{"reaction": "IrCl3 + (CH3)3CNH2 → Ir((CH3)3CNH)Cl2 + HCl", "what": "Protolysis in the gas: the (CH3)3CNH of (CH3)3CNH2 takes the place of Cl on Ir, and that leaves with its H.", "about": "One reaction of two uncharged molecules in the gas. The first is a precursor for atomic layer or chemical vapour deposition, a fragment of one or the product of its earlier exchanges, and the other a co-reactant, etchant, by-product or radical that it may meet. Such reactions run where doses overlap, and are only analogues of those on a surface. The reaction was listed by rule, so the same pair may react faster in another way, and its molecules may never have been made. Each is taken as a monomer, though some, such as BH3 and many of Al's, dimerise. Formulas show which atoms are joined, and no multiple bonds.", "method": {"program": "PySCF 2.15.1, in Gaussian basis sets with density fitting. Elements beyond Kr have scalar-relativistic core potentials, and lighter ones no relativity.", "search": "The learned potential OrbMol-v2 searched each molecule's shapes, conformers and spins. It sought the path from random guesses with the bonds half made, and by drawing the free molecules together, and followed each saddle down on both sides. Isomers of one complex are taken to interconvert freely.", "structures": "The lowest few forms of each molecule and the lowest path's saddles were relaxed in ωB97X-D3(BJ), in def2-TZVP with def2-SVP on C and H. So were that path's intermediates, and the reactants' complex and the deepest one where the potential binds them by over 34 kJ/mol, in one whole spin. That functional also gave the harmonic vibrations (by finite differences), the dipoles, the Mayer bond orders and the Hirshfeld charges, whose free atoms are spherical, spin-restricted Hartree–Fock ones.", "energies": "Single points on those structures in def2-TZVPD, with no counterpoise correction. ωB97M-V is the main method, and each molecule has the spin that is lowest in it. Open shells are unrestricted, and so is a singlet saddle, pair's complex or molecule with a partly filled d shell, where ωB97X-D3(BJ) finds that lower. Those states were tested for stability only in that functional, from which the others start. The d⁰ molecules of Cr, Ru and Os were tested too, unless a doubt says otherwise, but are taken as open shells only where all four functionals prefer that by 8 kJ/mol or more, since exact exchange favours it. Other singlet molecules are restricted and untested. r²SCAN has no exact exchange, and usually puts barriers too low. Spin–orbit coupling is left out, but for the levels of free O, OH and halogen atoms, which are from separate first-order PBE0 runs in our DFT code.", "CCSD(T)": "On restricted Hartree–Fock orbitals with a frozen core, in def2-TZVPP, plus MP2's change on going to def2-QZVPP. It isn't extrapolated to a complete basis. Transition metals' outer s and p shells, and the d shells of Ga to Br and In to I, are correlated in these valence bases with no counterpoise correction, which overbinds their saddles and complexes (by up to 26 kJ/mol, or 39%, in a few tests in MP2).", "thermal_terms": "Ideal gases at 1 bar, of rigid rotors with unscaled harmonic vibrations, each in one conformer. The entropy of modes under about 100 cm⁻¹ is damped by Grimme's formula. All the methods share these terms.", "rates": "Transition-state theory from the free reactants over each saddle, with Eckart's tunnelling. That is in series with their meeting, as hard spheres 5 Å across, and with the products' parting, by detailed balance with such a meeting (or for a single product, with its falling apart at kT/h). They're forward rates, in the limit of high pressure, with any complex in a steady state. An error of 10 kJ/mol changes one eightfold at 300 °C. The shared entropies' error can be tenfold too, and isn't in the spread."}, "known_errors": ["Against measurements on small molecules, ωB97M-V missed three of our five marks. Its reaction enthalpies are off by 7 kJ/mol on average (8%) in 27 cases with no transition metal, which passed, and by 20 (24%) in 14 with one, which missed. Its 16 rates of abstraction are off threefold on average, which passed. Its 12 other rates are off twentyfold, and their changes between like cases by 106%, which missed. The worst are its only two of transition metals: Ti(NMe2)4 with NH3 is ten million times too slow, for no known reason, and Fe(CO)4 with H2, which changes spin, 20,000 times too fast. Its 20 activation energies are off by 7 kJ/mol (42%), which missed. In that order CCSD(T), which lacks that Ti case, is off by 6%, 16%, elevenfold, eightfold and 21%. Four more cases have no calculated rate. Nearly all the rates are of silanes and germanes, and none is of Mo, W, Ru, Rh or Ir, nor of an exchange between centres, a silylation, an addition to an oxo or a transfer of O.", "In 47 random cases with a rate, most of them small, a separate search from other random starts gave one over ten times higher in 1 (2%), by 300,000 times, and over ten times lower in 2.", "DFT refines only the potential's lowest saddle for a stage, unless that fails. "], "molecules": {"IrCl3": {"spin": "triplet", "other_spins_over_it_kJ_mol": {"singlet": {"ωB97M-V": 14.1, "PW6B95-D3(BJ)": 18.3, "PBE0-D3(BJ)": 24.4, "r²SCAN-D4": 32.8}}, "reacting_bonds": ["Ir–Cl 2.18 Å, order 1.14"], "charges_e": ["Ir +0.28"], "dipole_D": 1.08, "symmetry_number": 2}, "(CH3)3CNH2": {"spin": "singlet", "reacting_bonds": ["H–N 1.02 Å, order 0.99"], "dipole_D": 1.29, "symmetry_number": 1}, "Ir((CH3)3CNH)Cl2": {"spin": "singlet", "other_spins_over_it_kJ_mol": {"triplet": {"ωB97M-V": 25.5, "PW6B95-D3(BJ)": 29.6, "PBE0-D3(BJ)": 29.2, "r²SCAN-D4": 28.4}}, "reacting_bonds": ["Ir–N 1.78 Å, order 1.48"], "charges_e": ["Ir +0.16"], "dipole_D": 5.49, "symmetry_number": 1}, "HCl": {"spin": "singlet", "reacting_bonds": ["H–Cl 1.28 Å, order 0.99"], "dipole_D": 1.26, "symmetry_number": 1}}, "reaction_enthalpy_at_298_K_kJ_mol": {"ωB97M-V": -50.4, "PW6B95-D3(BJ)": -48.4, "PBE0-D3(BJ)": -49.2, "r²SCAN-D4": -44.2, "CCSD(T)": -80.2, "range": "36.0 kJ/mol, 66% of their mean size", "signs": "agree"}, "of_which_zero_point_kJ_mol": -10.3, "reaction_entropy_at_298_K_J_mol_K": -39.7, "ωB97M-V_reaction_free_energy_at_1_bar_kJ_mol": {"100 °C": -35.0, "200 °C": -30.3, "300 °C": -25.7, "400 °C": -21.0}, "paths": [{"whole_spin": "singlet", "tries": 208, "path": "The lowest found. A lower one may exist.", "stages": [{"saddle_between": "the reactants' complex and the products' complex, by descents in DFT", "imaginary_mode_cm-1": "241i", "enthalpy_over_the_free_reactants_at_298_K_kJ_mol": {"ωB97M-V": -18.5, "PW6B95-D3(BJ)": -7.9, "PBE0-D3(BJ)": -5.7, "r²SCAN-D4": 3.2, "range": "21.7 kJ/mol, 246% of their mean size", "signs": "differ"}, "of_which_zero_point_kJ_mol": -4.3, "entropy_at_298_K_J_mol_K": -198.9, "parting": ["Ir–Cl 2.43 Å, order 0.43", "H–N 1.99 Å, order 0.08"], "forming": ["Ir–N 1.95 Å, order 1.00", "H–Cl 1.32 Å, order 0.86"], "charge_on_the_first_reactants_atoms_e": -0.1, "structure_Å": "Ir 0.00 0.00 0.00; Cl -0.97 1.36 1.77; Cl 0.75 -0.92 -1.90; Cl 0.52 -1.69 1.32; C 2.32 1.63 2.04; H 1.72 2.48 2.41; H 3.31 1.69 2.51; H 1.85 0.69 2.38; C 2.47 1.66 0.52; C 3.39 0.52 0.07; H 3.48 0.50 -1.03; H 4.40 0.64 0.50; H 2.99 -0.46 0.39; C 3.06 3.01 0.08; H 4.05 3.16 0.55; H 2.40 3.84 0.38; H 3.19 3.05 -1.01; N 1.15 1.56 -0.15; H -0.18 2.23 1.17; H 1.37 1.59 -1.15"}]}, {"whole_spin": "triplet", "tries": 208, "path": "The lowest found. A lower one may exist.", "stages": [{"saddle_between": "the reactants' complex and the products' complex, by descents on the potential, whose saddle is like this one", "imaginary_mode_cm-1": "412i", "enthalpy_over_the_free_reactants_at_298_K_kJ_mol": {"ωB97M-V": -17.9, "PW6B95-D3(BJ)": -12.1, "PBE0-D3(BJ)": -20.7, "r²SCAN-D4": -22.7, "range": "10.6 kJ/mol, 58% of their mean size", "signs": "agree"}, "of_which_zero_point_kJ_mol": -9.6, "entropy_at_298_K_J_mol_K": -176.9, "parting": ["Ir–Cl 2.53 Å, order 0.38", "H–N 1.86 Å, order 0.09"], "forming": ["Ir–N 1.93 Å, order 1.01", "H–Cl 1.33 Å, order 0.84"], "charge_on_the_first_reactants_atoms_e": -0.13, "spin_on_them": 1.72, "structure_Å": "Ir 0.00 0.00 0.00; Cl 0.69 -1.95 1.46; Cl 1.84 1.09 0.69; Cl -0.68 1.54 -1.46; C -3.77 0.18 -0.10; H -4.02 -0.28 -1.07; H -3.25 1.13 -0.30; H -4.71 0.39 0.43; C -2.88 -0.75 0.73; C -3.59 -2.09 0.97; H -2.97 -2.76 1.58; H -4.54 -1.93 1.49; H -3.81 -2.60 0.02; C -2.52 -0.10 2.07; H -1.85 -0.73 2.66; H -3.44 0.07 2.65; H -2.03 0.88 1.91; N -1.63 -1.03 -0.03; H -1.85 -1.44 -0.93; H -0.54 -2.16 0.98"}], "lowest_complexes_found": [{"what": "the reactants' complex", "enthalpy_over_the_free_reactants_at_298_K_kJ_mol": {"ωB97M-V": -199.7, "PW6B95-D3(BJ)": -185.0, "PBE0-D3(BJ)": -190.9, "r²SCAN-D4": -183.9, "range": "15.8 kJ/mol, 8% of their mean size", "signs": "agree"}, "entropy_at_298_K_J_mol_K": -183.8, "parting": ["Ir–Cl 2.26 Å, order 0.93", "H–N 1.02 Å, order 0.94"], "forming": ["Ir–N 2.09 Å, order 0.55", "H–Cl 2.70 Å, order 0.03"], "charge_on_the_first_reactants_atoms_e": -0.34, "spin_on_them": 1.97}]}], "rates": {"whole_spin": "triplet", "°C": [100, 200, 300, 400], "log10_rate_constant_cm3_per_molecule_and_s": {"ωB97M-V": [-13.2, -13.6, -13.9, -14.0], "PW6B95-D3(BJ)": [-14.1, -14.3, -14.4, -14.5], "PBE0-D3(BJ)": [-12.8, -13.3, -13.6, -13.8], "r²SCAN-D4": [-12.6, -13.1, -13.4, -13.6], "range": [1.5, 1.2, 1.0, 0.9]}, "ωB97M-V_log10_chance_per_collision": [-3.7, -4.2, -4.4, -4.6], "ωB97M-V_limited_at_300_°C_by": "a saddle", "ωB97M-V_tunnelling_factor_at_the_highest_saddle": [1.0, 1.0, 1.0, 1.0]}, "doubts": ["An open 5d shell has strong spin–orbit coupling, which is left out, and can move these energies by tens of kJ/mol.", "Some of these results are doubtful; see the notes after them."], "notes_on_the_results": {"doubts": ["The rate is the triplet path's, which the products in their lowest spins can reach only by a change of spin. That crossing wasn't calculated, and can make it far slower, unless they can first form in that spin at little cost.", "Its highest saddle lies below the free reactants in electronic energy, where transition-state theory overstates the rate. No barrier was sought on the way into the complex before it.", "At 100 °C and 1 bar a complex's free energy in ωB97M-V is 95 kJ/mol under both the free reactants' and the products'. So once collisions have cooled it the pair can be held there, and the products may come far more slowly than this rate, which counts only free reactants."]}, "run_times": ["search over shapes, conformers and spins, with the learned potential OrbMol-v2, 4 runs (2 to 18 atoms): 10 to 147 s each on 4 vCPUs (AMD EPYC, Intel Xeon).", "ωB97X-D3(BJ) relaxations and vibrations, and single points in four functionals, in PySCF, 2 runs (4 to 18 atoms): 2,136 to 3,844 s each on 16 vCPUs (AMD EPYC).", "ωB97X-D3(BJ) relaxations and vibrations, and single points in four functionals, in PySCF, 2 runs (2 to 16 atoms): 8 to 340 s each on 4 vCPUs (AMD EPYC).", "search for a reaction's path, with the learned potential OrbMol-v2, 4 runs (20 atoms): 720 to 912 s each on 16 vCPUs (AMD EPYC).", "ωB97X-D3(BJ) saddle search and vibrations, and single points in four functionals, in PySCF, 2 runs (20 atoms): 3,221 to 4,710 s each on 16 vCPUs (AMD EPYC).", "ωB97X-D3(BJ) relaxation of a complex, its vibrations, and single points in four functionals, in PySCF (20 atoms): 3,541 s on 16 vCPUs (AMD EPYC).", "CCSD(T) in a triple-zeta basis, and MP2 in that and a quadruple-zeta one, in PySCF (4 atoms): 628 s on 8 vCPUs (AMD EPYC).", "CCSD(T) in a triple-zeta basis, and MP2 in that and a quadruple-zeta one, in PySCF (16 atoms): 439 s on 16 vCPUs (AMD EPYC).", "CCSD(T) in a triple-zeta basis, and MP2 in that and a quadruple-zeta one, in PySCF (18 atoms): 7,474 s on 32 vCPUs (AMD EPYC).", "CCSD(T) in a triple-zeta basis, and MP2 in that and a quadruple-zeta one, in PySCF (2 atoms): 4 s on 4 vCPUs (AMD EPYC)."]}